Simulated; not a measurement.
{"formula": "HfPd6Ga", "space_group": "P4/mmm", "property": "orbital make-up of the electronic states", "method": {"name": "r²SCAN, with Löwdin's projections of the states", "program": "our DFT code", "known_error": "In our tests on 61 crystals, our DFT code and VASP agreed within 0.05 eV on a centre and 1 point on a share nine times in ten, but another choice of orbitals often changes a share by 10 to 60% of itself, and typically moves a centre by 0.1 eV, or by 0.3 for an early metal's d and 0.7 for a metal's p."}, "notes": ["Our DFT code projects the states on free atoms' orbitals, made orthogonal by Löwdin's method, and our own script averages over energy, so counts and shares are approximate.", "A shell's centre is the mean energy of the middle 80% of its filled states, over all its element's atoms, and its marks are the means around their 10% and 90% points. Its count includes its share of the bonds, so a formally empty shell has one too.", "Energies are from the Fermi level, and states are counted down to −12 eV, or −17 for Hf 5d, Ga 4s and Ga 4p. A shell may have gaps between its marks, so its centre is a mean and needn't be a level. Weight in a distant band can pull a mark far out, and the centre too.", "Densities of states are of both spins, and are converged to about 5%, except beside narrow peaks and in dips. Those at the Fermi level are averaged over about 0.1 eV, so beside a steep edge they take in its tail.", "The rest of the states lies in shells that aren't named, such as most elements' outer s, or in no orbital, as between the atoms. Most metals' empty p shells aren't projected on, so their neighbours' counts and shares take in part of that weight.", "These states are calculated without spin–orbit coupling, which would split Hf 5d."], "caution": "The crystal's structure or ground state is in some doubt; see the notes after the results.", "values": {"filled_shells": {"Hf 5d": {"electrons_per_atom": 2.7, "centre_eV": -3.13, "lower_mark_eV": -5.1, "upper_mark_eV": -0.8}, "Pd 4d": {"electrons_per_atom": 9.3, "centre_eV": -2.88, "lower_mark_eV": -4.8, "upper_mark_eV": -1.0}, "Ga 4s": {"electrons_per_atom": 1.3, "centre_eV": -6.2, "lower_mark_eV": -8.4, "upper_mark_eV": -0.9}, "Ga 4p": {"electrons_per_atom": 1.9, "centre_eV": -3.91, "lower_mark_eV": -5.7, "upper_mark_eV": -1.3}}, "states_at_the_fermi_level_per_eV_per_atom": 0.31, "mean_states_per_eV_per_atom_in_ranges_from_the_fermi_level": {"−1.5 to 0 eV": 1.02, "−0.3 to 0 eV": 0.57, "0 to 0.3 eV": 0.18, "0 to 1.5 eV": 0.2}, "shares_at_the_fermi_level_percent": {"Pd 4d": 68, "Hf 5d": 8, "Ga 4p": 4, "Ga 4s": 1, "the rest": 18}, "states_at_the_fermi_level_per_eV_per_atom_of_its_element": {"Hf 5d": 0.2, "Pd 4d": 0.28, "Ga 4s": 0.022, "Ga 4p": 0.11}}, "structure": {"cell": {"a": 3.958, "c": 7.783}, "sites": [["Hf", "1a", 0, 0, 0], ["Pd", "1c", 0.5, 0.5, 0], ["Pd", "1d", 0.5, 0.5, 0.5], ["Pd", "4i", 0, 0.5, 0.2546], ["Ga", "1b", 0, 0, 0.5]], "relaxed_in": "r²SCAN", "starting_structure": "a guess, made by putting other elements into another crystal's structure, and relaxing or resizing it with learned potentials"}, "ground_state": {"method": "r²SCAN", "program": "our DFT code", "energy_above_hull_meV_per_atom": 1, "magnetic_order": "none"}, "notes_on_the_results": {"notes": ["Within 1.5 eV of the Fermi level the density of states, per eV and atom and averaged over about 0.1 eV, is highest (1.60) at the lower end of that range. Within 1.5 eV of the Fermi level it is lowest (0.12) at +0.35 eV.", "The remaining notes are on the crystal's structure and ground state.", "Learned potentials relaxed some other structures of this formula and put them higher, and DFT didn't calculate them, so one may still be lower."]}, "run_times": {"this_property": ["Our DFT code, r²SCAN single point with density of states (8 atoms, 405 k-points, 2,601-point k-mesh for the density of states): 16 s on 16 vCPUs (AMD EPYC)."]}}